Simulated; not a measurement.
{"title": "Diffusion of B through Co, as an interstitial", "series": ["B in elemental metals, between the sites", "Light impurities in Co, between the sites"], "method": "Plane-wave PAW DFT in VASP 6.6.1, in a neutral periodic cell of the ideal crystal, of fixed size, with no spin–orbit coupling. The crystal is treated as wholly ferromagnetic, even above its Curie point, and RPBE leads since r²SCAN overstates such metals' magnetism. No other magnetic order was tried. The learned potentials PET-OMat-S 1.0 and PET-MAD-S 1.6 proposed structures and shaped the optimiser's steps, and give none of the values. RPBE relaxed them with quicker settings: a coarse 3×3×2 k-mesh, a smearing of 0.2 eV, a cutoff of 400 eV, and softer PAW datasets, some with fewer semicore shells. Those also gave the guest's force constants, by central differences with the host held still. Its final energies are single points at 500 eV, with the recommended or harder datasets, on a 6×6×5 mesh in the coarse mesh's density (Harris's energy), extrapolated from a smearing of 0.1 eV to none. For those each structure was given any symmetry that it had within 0.1 Å, and stretched to those datasets' lattice, which was relaxed at 800 eV. r²SCAN and PBEsol gave single points at those structures on the coarse mesh, stretched to each one's own lattice, and take RPBE's correction for the mesh and its force constants. Each relaxed its own gases and elements.", "search": "Between them the potentials found 3 forms and tried 24 paths. RPBE's runs on those that could matter numbered 4 for single points, 1 for relaxations and 2 for searches for saddles. Each new saddle that converged was followed down to its ends. Twenty random cases were searched again, harder and from another seed but with the same potentials. They gave no path that was over 0.02 eV (1%) lower. The guest may push out a host atom that stays near, but the crystal has no other defect. In a real film, grain boundaries are often much faster than the lattice.", "definitions": "A migration barrier is the highest saddle of the lowest path found on which the guest can travel without end in those directions, over its lowest form. Directions are on the conventional cell's three axes. The diffusivity is a lone interstitial's, from harmonic transition-state theory for each hop found, summed over the crystal's network of them. It counts only the guest's own vibrations, and leaves out the host's, tunnelling, recrossing, expansion, melting and changes of phase. The theory fails where a barrier is under a few kT, and an error of 0.1 eV is 0.75 decades at 400 °C. The activation energy and D₀ are those of the tangent to ln D against 1/kT. The permeability is the interstitials' steady flux times a film's thickness, with 1 bar of each named gas on one side and no guest on the other. It assumes a dilute solution, surfaces in equilibrium with the gases, and that no compound of the guest forms, so under a reactive gas it's only a coefficient, to be scaled down to the guest's real activity. A relaxation volume is the defect's swelling of the crystal at a fixed shape: the rise in the cell's pressure times its volume, over the bulk modulus for an even scaling of the perfect crystal. A free crystal's can differ much where the crystal is anisotropic or its atoms shift under pressure, and a small one even in sign. The strain energy is roughly what the even swelling would release, and hasn't been taken off.", "known_errors": "The main method was set against measurements of B, C, N or O in metals, few of which are the metals of chips: 17 activation energies were off by 11% on average (0.16 eV, at worst 0.59, and 8 too high), and their changes between hosts by 43%, with the right sign in 26 of the 27 large ones; 14 diffusivities were off by 1.3 decades on average (at worst 2.8, and 2 too high). That missed our marks for the diffusivities. Any other quantity here is unchecked. In tests, a still finer mesh moved barriers by up to 0.04 eV (3%) in eight cases, harder datasets at 600 eV by up to 0.01 eV (1%) in six, and a self-consistent density by as much in five. The fine mesh's own correction can be 0.2 eV (about 10%), so the path that the coarse one chose may not be quite the lowest. The cell's size wasn't tested. Relaxation volumes come from the coarse mesh, and were up to 12% off for five interstitials, and probably about 20% for copper's vacancy, though one doubtful test gave 50%. A hop that seemed to lie well under the highest had only one single point, which can miss its top.", "host": {"name": "Co", "structure": "hexagonal close-packed", "space_group": "P6_3/mmc (194)", "RPBE lattice constants, Å": [2.516, 2.516, 4.067], "RPBE bulk modulus, under a uniform stretch with no relaxation, GPa": 189, "supercell": "96 sites, about 10 Å or more from their images", "moment, μB per atom": {"RPBE": 1.67, "r²SCAN": 1.8, "PBEsol": 1.56}}, "traps": "In RPBE, a vacancy binds this guest by 1.39 eV. Such traps lower the effective diffusivity, but not the steady permeation by interstitials.", "values": {"migration barrier within the (0 0 1) plane, eV": {"static": {"RPBE": 0.9, "r²SCAN": 0.85, "PBEsol": 0.99}, "with zero-point energies": {"RPBE": 0.86, "r²SCAN": 0.81, "PBEsol": 0.96}}, "migration barrier in all three dimensions, eV": {"static": {"RPBE": 1.24, "r²SCAN": 1.43, "PBEsol": 1.32}, "with zero-point energies": {"RPBE": 1.2, "r²SCAN": 1.4, "PBEsol": 1.28}}, "agreement": "RPBE, r²SCAN and PBEsol put the lowest static barrier from 0.85 to 0.99 eV, a spread of 16% of RPBE's value.", "diffusivity in the fastest direction": {"direction, in RPBE at 400 °C": "within the (0 0 1) plane", "log₁₀ D, with D in m²/s": {"100 °C": {"RPBE": -17.7, "r²SCAN": -17.0, "PBEsol": -19.1}, "400 °C": {"RPBE": -12.4, "r²SCAN": -12.0, "PBEsol": -13.1}, "800 °C": {"RPBE": -9.9, "r²SCAN": -9.7, "PBEsol": -10.4}}, "activation energy at 400 °C, eV": {"RPBE": 0.89, "r²SCAN": 0.84, "PBEsol": 0.99}, "log₁₀ D₀ at 400 °C, with D₀ in m²/s": {"RPBE": -5.7, "r²SCAN": -5.7, "PBEsol": -5.7}}, "diffusivity in the slowest direction": {"direction, in RPBE at 400 °C": "along [0 0 1]", "log₁₀ D, with D in m²/s": {"100 °C": {"RPBE": -22.8, "r²SCAN": -25.4, "PBEsol": -23.9}, "400 °C": {"RPBE": -15.4, "r²SCAN": -16.9, "PBEsol": -16.0}, "800 °C": {"RPBE": -11.9, "r²SCAN": -12.9, "PBEsol": -12.3}}, "activation energy at 400 °C, eV": {"RPBE": 1.23, "r²SCAN": 1.43, "PBEsol": 1.31}, "log₁₀ D₀ at 400 °C, with D₀ in m²/s": {"RPBE": -6.2, "r²SCAN": -6.2, "PBEsol": -6.2}}, "log₁₀ of the permeability in the fastest direction, in atoms m⁻¹ s⁻¹": {"under B₂H₆ and H₂": {"100 °C": {"RPBE": 8.9, "r²SCAN": 5.5, "PBEsol": 8.1}, "400 °C": {"RPBE": 17.5, "r²SCAN": 15.6, "PBEsol": 17.1}, "800 °C": {"RPBE": 21.6, "r²SCAN": 20.5, "PBEsol": 21.3}}}}, "the lowest form, in RPBE": {"form": "The guest lies 1.77 Å from the nearest site, which is one of Co.", "guest's nearest atoms' distances, Å": {"Co": [1.91, 1.91, 1.91, 1.91, 1.91, 1.91]}, "guest's Bader charge, e": -0.28, "guest's Bader volume, Å³": 6.6, "guest's moment, μB": -0.12, "change in the cell's moment, μB": -1.8, "quanta of the guest's vibrations, meV": [80, 80, 84], "relaxation volume, Å³": 8.2, "strain energy of the fixed cell, eV": 0.04, "atoms around the guest (x y z from it, Å)": "Co 0.00 1.55 -1.11; Co -1.35 -0.78 -1.11; Co 1.35 -0.78 -1.11; Co -1.35 0.78 1.11; Co 1.35 0.78 1.11; Co 0.00 -1.55 1.11; Co -2.53 1.46 -1.02; Co 2.53 1.46 -1.02; Co 0.00 -2.92 -1.02; Co 0.00 2.92 1.02; Co 2.53 -1.46 1.02; Co -2.53 -1.46 1.02; Co 0.00 1.47 3.07; Co -1.27 -0.73 3.07; Co 1.27 -0.73 3.07; Co -1.27 0.73 -3.07; Co 1.27 0.73 -3.07; Co 0.00 -1.47 -3.07"}, "the highest saddle for travel within the (0 0 1) plane, in RPBE": {"on a hop in which": "the guest moves 2.52 Å", "form": "The guest lies 1.25 Å from the nearest site, which is one of Co.", "guest's nearest atoms' distances, Å": {"Co": [1.79, 1.79, 2.11, 2.11, 2.11, 2.11]}, "guest's Bader charge, e": -0.14, "guest's Bader volume, Å³": 7.0, "guest's moment, μB": -0.12, "change in the cell's moment, μB": -1.9, "quanta of the guest's vibrations across the path, meV": [55, 112], "relaxation volume, Å³": 9.5, "strain energy of the fixed cell, eV": 0.05, "atoms around the guest (x y z from it, Å)": "Co -0.97 0.56 -1.40; Co 0.97 -0.56 1.40; Co 0.59 -1.76 -0.99; Co 1.82 0.37 -0.99; Co -0.59 1.76 0.99; Co -1.82 -0.37 0.99; Co 0.59 2.55 -1.03; Co -1.91 -1.79 -1.03; Co 1.91 1.79 1.03; Co -0.59 -2.55 1.03; Co -0.59 0.34 3.09; Co 0.59 -0.34 -3.09; Co -1.96 2.64 -1.02; Co -3.27 0.38 -1.02; Co 1.96 -2.64 1.02; Co 3.27 -0.38 1.02"}, "the highest saddle for travel in all three dimensions, in RPBE": {"on a hop in which": "the guest moves 2.03 Å", "form": "The guest lies 1.45 Å from the nearest site, which is one of Co.", "guest's nearest atoms' distances, Å": {"Co": [1.82, 1.82, 1.82]}, "guest's Bader charge, e": 0.03, "guest's Bader volume, Å³": 6.6, "guest's moment, μB": -0.11, "change in the cell's moment, μB": -2.1, "quanta of the guest's vibrations across the path, meV": [86, 86], "relaxation volume, Å³": 9.3, "strain energy of the fixed cell, eV": 0.05, "atoms around the guest (x y z from it, Å)": "Co 0.00 1.82 0.00; Co -1.58 -0.91 0.00; Co 1.58 -0.91 0.00; Co -1.24 0.72 1.95; Co 1.24 0.72 1.95; Co 0.00 -1.43 1.95; Co -1.24 0.72 -1.95; Co 1.24 0.72 -1.95; Co 0.00 -1.43 -1.95; Co -2.54 1.47 0.00; Co 2.54 1.47 0.00; Co 0.00 -2.94 0.00"}, "path": {"about": "These hops can be repeated without end, with any steps between forms that differ by under 0.35 Å, which are taken to have no barrier and aren't listed. Energies here are RPBE's with the quicker settings, which can be 0.1 eV or more off, over form A, which is the lowest. A form with no energy wasn't fully relaxed in DFT, and its shape may be a learned potential's.", "forms": {"A": {"energy, eV": 0.0, "form": "The guest lies 1.77 Å from the nearest site, which is one of Co.", "guest's nearest atoms' distances, Å": {"Co": [1.91, 1.91, 1.91, 1.91, 1.91, 1.91]}}}, "hops": [{"from": "A", "to": "A", "in which": "the guest moves 2.52 Å", "top, eV": 0.88}]}, "run_times": ["a perfect crystal, relaxed in r²SCAN in VASP, 3 runs (2 to 12 atoms): 189 to 417 s each on 32 vCPUs (AMD EPYC, Intel Xeon).", "a perfect crystal, relaxed in PBEsol in VASP, 3 runs (2 to 12 atoms): 140 to 209 s each on 32 vCPUs (AMD EPYC, Intel Xeon).", "a perfect crystal, relaxed in RPBE in VASP, 4 runs (2 to 12 atoms): 172 to 324 s each on 32 vCPUs (AMD EPYC).", "a reference gas, relaxed in r²SCAN in VASP, with its vibrations, 2 runs (2 to 8 atoms): 197 to 926 s each on 16 vCPUs (AMD EPYC).", "a reference gas, relaxed in PBEsol in VASP, with its vibrations, 2 runs (2 to 8 atoms): 195 to 347 s each on 16 vCPUs (AMD EPYC).", "a reference gas, relaxed in RPBE in VASP, with its vibrations, 2 runs (2 to 8 atoms): 90 to 338 s each on 16 vCPUs (AMD EPYC).", "single points in RPBE in VASP, with Bader charges by critic2, and RPBE's levels on the fine mesh, 4 runs (96 to 97 atoms): 5,141 to 6,323 s each on 32 vCPUs (AMD EPYC, Intel Xeon).", "a r²SCAN single point in VASP, on the coarse mesh, 4 runs (96 to 97 atoms): 3,938 to 10,326 s each on 16 vCPUs (AMD EPYC, Intel Xeon).", "a PBEsol single point in VASP, on the coarse mesh, 4 runs (96 to 97 atoms): 3,362 to 4,004 s each on 16 vCPUs (AMD EPYC, Intel Xeon).", "a search for forms and paths with the learned potential PET-OMat-S 1.0, which only proposes structures (97 atoms): 220 s on 8 vCPUs (AMD EPYC).", "a search for forms and paths with the learned potential PET-MAD-S 1.6, which only proposes structures (97 atoms): 446 s on 8 vCPUs (AMD EPYC).", "the choice of the next runs, with any further paths from the learned potential PET-OMat-S 1.0, 3 runs: 3 s each on 4 vCPUs (AMD EPYC).", "a RPBE single point in VASP, to screen a proposed structure, 4 runs (97 atoms): 2,064 to 2,587 s each on 16 vCPUs (AMD EPYC).", "a RPBE relaxation in VASP, with the guest's force constants (97 atoms): 6,790 s on 32 vCPUs (AMD EPYC).", "a RPBE search for a saddle in VASP, with the guest's force constants and a descent to its ends, 2 runs (97 atoms): 8,798 to 9,158 s each on 32 vCPUs (AMD EPYC)."]}